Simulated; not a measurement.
{"formula": "Sr8Rh3IrO16", "space_group": "I-4", "property": "plasma frequency and Fermi velocity", "method": {"name": "r²SCAN", "program": "The DFT code and BoltzTraP2 26.3.1", "known_error": "In our tests on 28 metals, its plasma frequencies missed the measured ones by 13% in the median and were mostly too high, most of all in the magnets Fe and FeSn, at 1.7 and 2.6 times the measured."}, "notes": ["BoltzTraP2 interpolated the bands from 1638 irreducible k-points. The sums over the Fermi surface are at 300 K, without spin–orbit coupling. The plasma frequency is Drude's, unscreened. All electrons are taken to have one mean free path λ, which isn't calculated. Correlations that make electrons heavier are left out.", "These are the figures of the magnetic order that is given, and can change much with that order.", "The remaining notes are on the crystal's structure and ground state.", "Without a U, r²SCAN can turn an insulating oxide or halide with moments into a metal.", "The magnetic orders were compared without spin–orbit coupling, which is strong on Rh and Ir, and can change which is lowest.", "r²SCAN can give a metal moments that are too large, or that the real one lacks, and can choose the wrong order."], "caution": "Some of these results are doubtful; see the notes after them.", "structure": {"cell": {"a": 5.459, "c": 25.865}, "sites": [["Sr", "4e", 0, 0, 0.1746], ["Sr", "4e", 0, 0, 0.3254], ["Sr", "4f", 0, 0.5, 0.0735], ["Sr", "4f", 0, 0.5, 0.5727], ["Rh", "2a", 0, 0, 0], ["Rh", "2b", 0, 0, 0.5], ["Rh", "2c", 0, 0.5, 0.25], ["Ir", "2d", 0, 0.5, 0.75], ["O", "4e", 0, 0, 0.0799], ["O", "4e", 0, 0, 0.4201], ["O", "4f", 0, 0.5, 0.1695], ["O", "4f", 0, 0.5, 0.6718], ["O", "8g", 0.1926, 0.1981, 0.75], ["O", "8g", 0.201, 0.299, 0]], "relaxed_in": "r²SCAN", "starting_structure": "a guess, made by putting other elements into another crystal's structure, and relaxing or resizing it with learned potentials"}, "values": {"plasma_frequency_eV": 1.6, "rms_fermi_velocity_1e5_m_per_s": 1.95, "resistivity_times_mean_free_path_1e-16_ohm_m2": 42.5, "lowest_plasma_frequency_eV": 0.12, "highest_plasma_frequency_eV": 1.95, "resistivity_times_mean_free_path_along_best_axis_1e-16_ohm_m2": 28.4, "resistivity_times_mean_free_path_along_worst_axis_1e-16_ohm_m2": null, "spin_polarisation_of_current_percent": -100}, "ground_state": {"method": "r²SCAN", "program": "dft", "energy_above_hull_meV_per_atom": 0, "magnetic_order": "ferromagnetic", "kind_of_order_is_decided_in_this_method": false}, "notes_on_the_results": {"notes": ["The plasma frequency is 1.95 eV in the ab plane and 0.12 along c, with a root mean square of 1.60.", "The resistivity times λ is 28.4 × 10⁻¹⁶ Ω m² in the ab plane and 5400 along c, with a harmonic mean of 42.5. A product of over 999 isn't given as a value, since it is only rough, and the k-mesh's noise can make it far too low.", "The mean plasma frequency is 0.01 eV for the majority spin and 1.60 eV for the minority spin, which add in squares. In these sums the two spins have 0.00 and 0.35 states per eV and atom. With one relaxation time, the current's spin polarisation is 100%, in favour of the minority spin.", "A plasma frequency under 0.2 eV may be mostly the k-mesh's noise.", "The remaining notes are on the crystal's structure and ground state.", "The magnetic order is undecided, since the lowest states are too close to rank with confidence.", "The Rh and Ir ions lie on a symmetry axis and, by a rough count from the net moment, may have their d level partly filled. Uniform strains that split it led to no clearly lower state, but no run started from a Jahn–Teller distortion that alternates from ion to ion. So r²SCAN could have missed a gap that needs such a distortion, or an order of the orbitals or charges.", "Spin–orbit coupling takes the ground state's largest spin moment from 0.72 to 0.45 μB."]}, "run_times": {"this_property": ["r²SCAN single point with band energies, 14 runs (28 atoms, 392 k-points, spin-polarised): from 1.7 min (bands at 94 k-points) to 5.1 min (bands at 327 k-points) on 16 vCPUs (AMD EPYC), summing to 55 min.", "BoltzTraP2, band interpolation and Boltzmann transport, 5 runs (28 atoms): from 3 s (17 bands, 40 irreducible k-points) to 17 s (18 bands, 1,638 irreducible k-points) on 4 vCPUs, summing to 34 s.", "Together these used 15 vCPU-hours."]}}